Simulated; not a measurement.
{"series": "The ideal strength of 1T crystals in tension along [2 -1 -1 0]", "what_changes": "the crystal", "about": "These values are gathered from the members' own records, and the series may have further members that aren't given here. A pair of members is compared in the methods that have both. The methods disagree on it if two put it in opposite orders, each by more than any stated margin, and it's otherwise too close to tell if one is within that margin. Signs are counted likewise. A percentage is null where the mean size is within the margin. Agreement between methods doesn't show that they're right.", "quantities": [{"quantity": "the peak stress, in GPa", "methods_and_checks": ["The ideal strength is the first peak of the true stress against the engineering strain, along a path that keeps the cell's periodicity and the symmetry that the load leaves. It is an upper bound for a crystal with no defects, and real ones usually fail far below it. Each functional followed its own path in VASP 6.6.1 (a patched build), but any value of HSE06's is an estimate from a single point. On the cases calculated so far, the main method missed its check against published measurements, most of them taken from abstracts or at second hand: the limit in tension should be at least the strength of the best whiskers, nanowires and sheets, and was 2.4 times that at the median of 31 axes. But it was over 10% below in 5, mostly fcc metals along [1 1 0], whose measurements are themselves doubtful. Over all, the order was right in 84% of the pairs whose measurements differ by over 30%. "], "members": [{"member": "1T-ZrS2", "note": "In r²SCAN+rVV10 the path becomes unstable at about 12.7% strain and 12.3 GPa, which is 73% of its highest stress, by a soft phonon at q = (0.5, 0, 0.5). Beyond that the crystal would leave this path. It may fail there, or turn into a less symmetric form that carries more, which wasn't followed.", "r2SCAN+rVV10": 16.8, "rev-vdW-DF2": 15.3, "optB88-vdW": 15.5, "HSE06": 19.9}, {"member": "1T-SnS2", "note": "In r²SCAN+rVV10 the path becomes unstable at about 17.1% strain and 10.8 GPa, which is 88% of its highest stress, by a soft phonon at q = (0.5, 0, 0.5). Beyond that the crystal would leave this path. It may fail there, or turn into a less symmetric form that carries more, which wasn't followed.", "r2SCAN+rVV10": 12.2, "rev-vdW-DF2": 10.7, "optB88-vdW": 10.3, "HSE06": 12.1}, {"member": "1T-HfS2", "note": "In r²SCAN+rVV10 the path becomes unstable at about 14.5% strain and 14.9 GPa, which is 73% of its highest stress, by a soft phonon at Γ. Beyond that the crystal would leave this path. It may fail there, or turn into a less symmetric form that carries more, which wasn't followed.", "r2SCAN+rVV10": 20.4, "rev-vdW-DF2": 18.2, "optB88-vdW": 18.6, "HSE06": 24.2}], "agreement": {"margin": 0.2, "all methods": {"on_each_member's_sign": {"agree": 3, "disagree": 0}, "on_each_pair's_order": {"agree": 3, "disagree": 0}}, "rev-vdW-DF2 against r2SCAN+rVV10": {"on_each_member's_sign": {"agree": 3, "disagree": 0}, "on_each_pair's_order": {"agree": 3, "disagree": 0}, "mean_difference": -1.73, "mean_absolute_difference_as_percent_of_the_mean_size": 10.5, "mean_absolute_difference_in_changes_between_members_as_percent_of_their_mean_size": 8.5}, "optB88-vdW against r2SCAN+rVV10": {"on_each_member's_sign": {"agree": 3, "disagree": 0}, "on_each_pair's_order": {"agree": 3, "disagree": 0}, "mean_difference": -1.67, "mean_absolute_difference_as_percent_of_the_mean_size": 10.1, "mean_absolute_difference_in_changes_between_members_as_percent_of_their_mean_size": 7.3}, "HSE06 against r2SCAN+rVV10": {"on_each_member's_sign": {"agree": 3, "disagree": 0}, "on_each_pair's_order": {"agree": 3, "disagree": 0}, "mean_difference": 2.27, "mean_absolute_difference_as_percent_of_the_mean_size": 14.2, "mean_absolute_difference_in_changes_between_members_as_percent_of_their_mean_size": 47.6}}}, {"quantity": "the strain at the peak, in per cent", "methods_and_checks": ["The ideal strength is the first peak of the true stress against the engineering strain, along a path that keeps the cell's periodicity and the symmetry that the load leaves. It is an upper bound for a crystal with no defects, and real ones usually fail far below it. Each functional followed its own path in VASP 6.6.1 (a patched build), but any value of HSE06's is an estimate from a single point. On the cases calculated so far, the main method missed its check against published measurements, most of them taken from abstracts or at second hand: the limit in tension should be at least the strength of the best whiskers, nanowires and sheets, and was 2.4 times that at the median of 31 axes. But it was over 10% below in 5, mostly fcc metals along [1 1 0], whose measurements are themselves doubtful. Over all, the order was right in 84% of the pairs whose measurements differ by over 30%. "], "members": [{"member": "1T-ZrS2", "note": "In r²SCAN+rVV10 the path becomes unstable at about 12.7% strain and 12.3 GPa, which is 73% of its highest stress, by a soft phonon at q = (0.5, 0, 0.5). Beyond that the crystal would leave this path. It may fail there, or turn into a less symmetric form that carries more, which wasn't followed.", "r2SCAN+rVV10": 22.5, "rev-vdW-DF2": 21.2, "optB88-vdW": 22.5}, {"member": "1T-SnS2", "note": "In r²SCAN+rVV10 the path becomes unstable at about 17.1% strain and 10.8 GPa, which is 88% of its highest stress, by a soft phonon at q = (0.5, 0, 0.5). Beyond that the crystal would leave this path. It may fail there, or turn into a less symmetric form that carries more, which wasn't followed.", "r2SCAN+rVV10": 30.0, "rev-vdW-DF2": 27.5, "optB88-vdW": 27.5}, {"member": "1T-HfS2", "note": "In r²SCAN+rVV10 the path becomes unstable at about 14.5% strain and 14.9 GPa, which is 73% of its highest stress, by a soft phonon at Γ. Beyond that the crystal would leave this path. It may fail there, or turn into a less symmetric form that carries more, which wasn't followed.", "r2SCAN+rVV10": 25.0, "rev-vdW-DF2": 23.8, "optB88-vdW": 24.6}], "agreement": {"margin": 2.0, "all methods": {"on_each_member's_sign": {"agree": 3, "disagree": 0}, "on_each_pair's_order": {"agree": 3, "disagree": 0}}, "rev-vdW-DF2 against r2SCAN+rVV10": {"on_each_member's_sign": {"agree": 3, "disagree": 0}, "on_each_pair's_order": {"agree": 3, "disagree": 0}, "mean_difference": -1.67, "mean_absolute_difference_as_percent_of_the_mean_size": 6.5, "mean_absolute_difference_in_changes_between_members_as_percent_of_their_mean_size": 17.3}, "optB88-vdW against r2SCAN+rVV10": {"on_each_member's_sign": {"agree": 3, "disagree": 0}, "on_each_pair's_order": {"agree": 3, "disagree": 0}, "mean_difference": -0.967, "mean_absolute_difference_as_percent_of_the_mean_size": 3.7, "mean_absolute_difference_in_changes_between_members_as_percent_of_their_mean_size": 33.3}}}]}